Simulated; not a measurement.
{"material": "P6/mmm CoSn(10-10) on P-4m2 AlGaAs₂(001) [zincblende (100)]", "family": "metals on semiconductors and insulators", "design": {"substrate": "AlGaAs2", "film": "CoSn", "fit": 1}, "method": "One abrupt interface between two stoichiometric slabs in vacuum, at 0 K, with the film strained to the substrate. Indices are on the axes of each space group's standard setting. Each crystal was relaxed beforehand in r²SCAN+rVV10 in VASP. The learned potential PET-MAD ranked its faces and endings, and with D3 chose the arrangement, and but for magnetic metals and some other magnets set the film's thinning and inner displacements and each slab's far face, which DFT holds as they are. r²SCAN+rVV10 in our DFT code (PAW, 480 eV, dipole correction) relaxed up to 6 Å on each side of the interface, and the same atoms of each slab alone, for up to three pairs of endings. The values are those of the pair with the highest work of separation less the cost of its two cuts, which is the potential's less what the bare slabs gain in DFT. Band edges are those of the unstrained bulk crystals in HSE06, plus any spin–orbit shift from r²SCAN in VASP, lined up by the atoms' potentials in each slab's middle, and followed to the interface along any field there.", "check_against_measurements": {"summary": "The barriers were compared with published measurements on 249 pairs, whatever face was measured and with a pair's two barriers related by its measured gap, and were 0.45 eV off for electrons and 0.53 for holes (root mean square), with the largest misses on wide gaps. Their differences between two substrates under one metal beat predicting none, though for electrons only narrowly without the gaps of over 5 eV, but those between two metals on one substrate didn't: they were 0.44 eV off against 0.38, though 70% of those measured at 0.2 eV or more had the right sign. The works were compared with those of 62 pairs, mostly from liquid drops on ceramics or glass and then raised by 28% (the median by which the solid metals' calculated surface energies exceed their liquids' measured surface tensions), and were 0.76 J/m² too high on average, most of all on nitrides, SiC and diamond, and their differences were worse than predicting none (1.04 against 0.54 J/m²). The dipole is unchecked. Where two metals' barriers were calculated to differ by 0.65 eV or more, the measured difference was typically a third of that, so a ranking of metals is the calculation's, and may not hold in real contacts. The 25 electron barriers that were calculated at 0.6 eV or less, with 1.5 eV or more for holes, were 0.5 eV too low on average. About a fifth of the library was added after this comparison: most of its magnets, ordered alloys and semimetals, every crystal of over 24 atoms, and those with Pr, Nd or a noble gas. Eleven electron barriers with those metals, seven of them Cr's, were then 0.77 eV off, or 0.43 without Cr on BN, which was 2.2 eV too low. Three more were stopped unfinished.", "properties": {"electron barrier": {"bar": "missed, with an error in a change of substrate of 0.63 eV, against a bar of 0.40 and 1.31 for predicting no change", "least_change_taken_as_resolved": "0.65 eV"}, "hole barrier": {"bar": "missed, with an error in a change of substrate of 0.80 eV, against a bar of 0.40 and 1.71 for predicting no change", "least_change_taken_as_resolved": "0.8 eV"}}, "failed": {"a barrier's change between two metals on one substrate": "an error of 0.44 eV, against a bar of 0.40 and 0.38 for predicting no change", "work of separation": "an error in a change of 1.04 J/m², against a bar of 0.45 and 0.54 for predicting no change"}}, "warnings": ["Under this face, AlGaAs₂'s ordered cell has planes with unlike shares of Ga and Al, where a random alloy's are alike. So its bare levels and the values belong to this ordering and ending, and needn't be the alloy's.", "CoSn is taken to have no magnetic order, and so has no spin here, whether or not r²SCAN would give it a moment.", "AlGaAs₂ is a small ordered cell, which stands for a crystal whose mixed atoms are usually disordered. Its gap and band edges may differ from a random one's by a few tenths of an eV.", "Nothing tests how far the two crystals would react in time, or whether this interface could be grown. Other faces, endings or oxygen contents can give very different values."], "caution": "Some of these results are doubtful; see the notes after them.", "substrate": {"formula": "AlGaAs2", "space_group": "P-4m2", "lattice_lengths_A": [3.996, 3.996, 5.672], "face": "(001)", "cells_in_the_ending": 2, "outer_planes_before_relaxing": "Ga, As₂ at 1.4 Å, Al₂ at 2.8 Å", "on_the_relaxed_bare_face": "each element's outermost atom lies at a depth of 0.0 Å for Ga, 0.1 Å for As and 1.6 Å for Al", "hse06_gap_eV": 1.75, "r2scan_rvv10_gap_without_spin_orbit_coupling_eV": 1.46, "spin_orbit_coupling_included": true, "bare_ionisation_energy_eV": 5.21, "bare_electron_affinity_eV": 3.46}, "film": {"formula": "CoSn", "space_group": "P6/mmm", "lattice_lengths_A": [5.231, 5.231, 4.174], "face": "(10-10)", "cells_in_the_ending": 1, "outer_planes_before_relaxing": "CoSn, Sn at 1.5 Å, Co₂ at 2.3 Å", "on_the_relaxed_bare_face": "each element's outermost atom lies at a depth of 0.0 Å for Co and 0.1 Å for Sn", "note": "The lattice lengths are the unstrained crystal's, and the bare levels the strained film's.", "bare_work_function_eV": 4.34}, "fit": "6 cells of CoSn(10-10) on 8 of AlGaAs₂(001), with [0001] along [010], in 127.7 Å² and 236 atoms; the film is strained by +1.8% and −4.3% in the plane and +1.1% along its normal", "values": {"electron_barrier_eV": 1.18, "hole_barrier_eV": 0.57, "work_of_separation_J_per_m2": 1.6, "shortest_distance_across_A": 2.36, "interface_dipole_eV": -0.29}, "standard_errors": {}, "definitions": {"electron_barrier_eV": "The substrate's conduction edge less the Fermi level.", "hole_barrier_eV": "The Fermi level less the substrate's valence edge.", "work_of_separation_J_per_m2": "The energy to part the interface into two relaxed slabs, with the film still strained.", "shortest_distance_across_A": "The shortest distance between an atom of the substrate and one of the film.", "interface_dipole_eV": "How far joining raises the film's levels against the substrate's, from where a common vacuum level puts them."}, "search": ["the learned potential PET-MAD, with D3's dispersion, relaxed 32 placings of 2 pairs of endings, and has a work of separation of 1.68 J/m² for this one", "AlGaAs₂(001) is made neutral by a partly filled outer plane, and ends, before relaxing and in 2 cells of its face, in Ga, As₂ at 1.4 Å, Al₂ at 2.8 Å", "CoSn ends, before relaxing and in one cell of its face, in CoSn, Sn at 1.5 Å, Co₂ at 2.3 Å", "AlGaAs₂'s indices are on its ordered cell's axes, and its (001) is the (100) face of its parent zincblende"], "other_endings": ["in the same DFT with CoSn ending in Sn, Co₂ at 0.8 Å, Sn at 1.5 Å, which ranks 0.51 J/m² behind: electron barrier 1.08 eV, hole barrier 0.67 eV, dipole −0.38 eV and work of separation 1.06 J/m², with a bare work function of 4.16 eV for CoSn and Co–Ga nearest across (its joined cell's furthest atom, of Ga, moved 1.39 Å; less sure, for a rearranged joined cell and a rearranged bare slab)"], "bonding": "shortest distance across 2.36 Å (Co–As, the film's atom first); contacts within 1.17 times their covalent radii and 0.7 Å of both atoms' shortest: Co–As 5.5 per nm² at 2.36–2.49 Å, Co–Ga 4.7 per nm² at 2.40–2.68 Å, Sn–Ga 6.3 per nm² at 2.69–3.05 Å, Sn–As 3.9 per nm² at 2.71–2.96 Å", "structure": {"cell_A": [[0.0, 7.992, 0.0], [-15.984, 0.0, 0.0], [0.0, 0.0, 48.0]], "symbols": "Ga As As Al Al As As Ga Ga As As Al Al As As Ga Ga As As Al Al As As Ga Ga As As Al Al As As Ga Ga As As Al Al As As Ga Ga As As Al Al As As Ga Ga As As Al Al As As Ga Ga As As Al Al As As Ga Ga As As Al Al As As Ga Ga As As Al Al As As Ga Ga As As Al Al As As Ga Ga As As Al Al As As Ga Ga As As Al Al As As Ga Ga As As Al Al As As Ga Ga As As Al Al As As Ga Ga As As Al Al As As Ga Sn Co Co Sn Co Sn Sn Co Co Sn Co Sn Sn Co Co Sn Co Sn Sn Co Co Sn Co Sn Sn Co Co Sn Co Sn Sn Co Co Sn Co Sn Sn Co Co Sn Co Sn Sn Co Co Sn Co Sn Sn Co Co Sn Co Sn Sn Co Co Sn Co Sn Sn Co Co Sn Co Sn Sn Co Co Sn Co Sn Sn Co Co Sn Co Sn Sn Co Co Sn Co Sn Sn Co Co Sn Co Sn Sn Co Co Sn Co Sn Sn Co Co Sn Co Sn Sn Co Co Sn Co Sn", "substrate_atoms": 128, "positions_from_the_learned_potential_A": [[-7.99, 7.99, 6.81], [-7.99, 5.71, 6.86], [-7.99, 2.28, 6.86], [-9.99, 5.99, 8.35], [-9.99, 1.99, 8.35], [-5.99, 3.99, 9.79], [-10.0, 3.99, 9.79], [-7.99, 0.0, 11.2], [-7.99, 4.0, 11.2], [-7.99, 5.99, 12.62], [-7.99, 2.0, 12.62], [-9.99, 5.99, 14.04], [-9.99, 2.0, 14.04], [-5.99, 4.0, 15.45], [-9.99, 4.0, 15.45], [-7.99, 0.0, 16.88], [-7.99, 4.0, 16.88], [-7.99, 5.99, 18.3], [-7.99, 2.0, 18.3], [-9.99, 5.99, 19.71], [-9.99, 2.0, 19.71], [-5.99, 4.0, 21.13], [-9.99, 4.0, 21.13], [-7.98, 7.92, 22.56], [-7.98, 3.96, 22.55], [-7.98, 5.92, 24.02], [-7.94, 1.95, 23.96], [-10.06, 5.99, 25.34], [-9.92, 2.0, 25.35], [-5.8, 3.87, 26.98], [-10.15, 3.98, 26.73], [-8.29, 5.09, 27.92], [-11.99, 4.0, 6.81], [-11.99, 1.71, 6.86], [-11.99, 6.28, 6.86], [-13.99, 2.0, 8.35], [-13.99, 5.99, 8.35], [-9.98, 7.99, 9.79], [-13.99, 7.99, 9.79], [-11.99, 4.0, 11.2], [-11.99, 0.0, 11.2], [-11.99, 2.0, 12.62], [-11.99, 5.99, 12.62], [-13.99, 2.0, 14.04], [-13.99, 5.99, 14.04], [-9.99, 0.0, 15.45], [-13.99, 0.0, 15.45], [-11.99, 4.0, 16.88], [-11.99, 0.0, 16.88], [-11.99, 2.0, 18.3], [-11.99, 5.99, 18.3], [-13.99, 2.0, 19.71], [-13.99, 5.99, 19.71], [-9.99, 0.0, 21.13], [-13.99, 0.0, 21.13], [-12.0, 3.92, 22.57], [-12.0, 7.97, 22.55], [-12.01, 1.92, 24.03], [-12.04, 5.94, 23.94], [-14.07, 1.84, 25.43], [-13.96, 5.93, 25.46], [-9.68, 7.97, 26.69], [-14.04, 7.85, 26.98], [-11.68, 0.85, 27.78], [-0.0, 7.99, 6.81], [-15.98, 5.71, 6.86], [-0.0, 2.28, 6.86], [-2.0, 5.99, 8.35], [-2.0, 1.99, 8.35], [-13.98, 3.99, 9.79], [-2.0, 3.99, 9.79], [0.0, 0.0, 11.2], [0.0, 4.0, 11.2], [0.0, 5.99, 12.62], [0.0, 2.0, 12.62], [-2.0, 5.99, 14.04], [-2.0, 2.0, 14.04], [-13.99, 4.0, 15.45], [-2.0, 4.0, 15.45], [0.0, 0.0, 16.88], [0.0, 4.0, 16.88], [0.0, 5.99, 18.3], [0.0, 2.0, 18.3], [-2.0, 5.99, 19.71], [-2.0, 2.0, 19.71], [-13.99, 4.0, 21.13], [-2.0, 4.0, 21.13], [-0.01, 0.01, 22.55], [-15.97, 4.07, 22.53], [-0.0, 6.02, 24.02], [-15.97, 2.07, 23.9], [-2.09, 6.35, 25.32], [-1.98, 2.39, 25.26], [-14.1, 3.82, 26.83], [-2.41, 4.36, 26.74], [-0.14, 5.12, 27.7], [-4.0, 4.0, 6.81], [-4.0, 1.71, 6.86], [-4.0, 6.28, 6.86], [-6.0, 2.0, 8.35], [-5.99, 5.99, 8.35], [-1.99, 7.99, 9.79], [-6.0, 7.99, 9.79], [-4.0, 4.0, 11.2], [-4.0, 0.0, 11.2], [-4.0, 2.0, 12.62], [-4.0, 5.99, 12.62], [-5.99, 2.0, 14.04], [-5.99, 5.99, 14.04], [-2.0, 0.0, 15.45], [-5.99, 0.0, 15.45], [-4.0, 4.0, 16.88], [-4.0, 0.0, 16.88], [-4.0, 2.0, 18.3], [-4.0, 5.99, 18.3], [-5.99, 2.0, 19.71], [-5.99, 5.99, 19.71], [-2.0, 0.0, 21.13], [-5.99, 0.0, 21.13], [-4.0, 4.04, 22.52], [-4.01, 0.09, 22.52], [-4.03, 2.08, 23.96], [-4.04, 6.07, 23.9], [-5.99, 1.94, 25.46], [-5.94, 5.84, 25.41], [-1.54, 0.41, 26.6], [-5.72, 7.81, 26.81], [-3.69, 1.22, 27.5], [-1.8, 5.25, 41.19], [-0.57, 3.25, 40.19], [-13.68, 3.25, 40.19], [-15.12, 5.24, 39.75], [-15.12, 3.25, 38.1], [-12.46, 3.24, 38.0], [-15.12, 5.25, 36.58], [-13.79, 3.25, 35.78], [-0.47, 3.25, 35.79], [-12.45, 5.25, 35.03], [-12.46, 3.23, 33.52], [-15.11, 3.19, 33.55], [-1.83, 5.26, 31.95], [-0.38, 3.2, 31.34], [-13.81, 3.2, 31.28], [-15.13, 5.23, 30.57], [-15.06, 3.36, 28.97], [-1.57, 3.02, 29.12], [-12.45, 5.25, 41.19], [-11.23, 3.25, 40.19], [-8.36, 3.25, 40.19], [-9.79, 5.24, 39.75], [-9.79, 3.25, 38.1], [-7.13, 3.24, 38.0], [-9.79, 5.25, 36.58], [-8.46, 3.25, 35.78], [-11.12, 3.25, 35.79], [-7.12, 5.25, 35.03], [-7.09, 3.27, 33.49], [-9.78, 3.23, 33.55], [-12.46, 5.23, 32.03], [-11.08, 3.26, 31.32], [-8.5, 3.24, 31.3], [-9.77, 5.28, 30.51], [-9.83, 3.39, 28.96], [-12.42, 3.24, 29.02], [-7.13, 5.25, 41.19], [-5.9, 3.25, 40.19], [-3.03, 3.25, 40.19], [-4.46, 5.24, 39.75], [-4.47, 3.25, 38.1], [-1.8, 3.24, 38.0], [-4.46, 5.25, 36.58], [-3.13, 3.25, 35.78], [-5.79, 3.25, 35.79], [-1.8, 5.25, 35.03], [-1.83, 3.25, 33.5], [-4.46, 3.28, 33.48], [-7.09, 5.26, 31.91], [-5.78, 3.26, 31.18], [-3.13, 3.29, 31.17], [-4.49, 5.22, 30.15], [-3.96, 3.41, 28.43], [-7.27, 2.66, 29.05], [-1.8, 1.25, 41.19], [-0.57, 7.24, 40.19], [-13.68, 7.24, 40.19], [-15.12, 1.25, 39.75], [-15.12, 7.24, 38.1], [-12.46, 7.24, 38.0], [-15.12, 1.25, 36.58], [-13.79, 7.24, 35.78], [-0.47, 7.24, 35.79], [-12.45, 1.25, 35.03], [-12.47, 7.25, 33.52], [-15.14, 7.28, 33.52], [-1.83, 1.25, 31.96], [-0.45, 7.28, 31.25], [-13.82, 7.24, 31.27], [-15.05, 1.2, 30.2], [-15.22, 7.05, 28.88], [-1.84, 7.19, 29.04], [-12.45, 1.25, 41.19], [-11.23, 7.24, 40.19], [-8.36, 7.24, 40.19], [-9.79, 1.25, 39.75], [-9.79, 7.24, 38.1], [-7.13, 7.24, 38.0], [-9.79, 1.25, 36.58], [-8.46, 7.24, 35.78], [-11.12, 7.24, 35.79], [-7.12, 1.25, 35.03], [-7.1, 7.23, 33.5], [-9.79, 7.26, 33.54], [-12.46, 1.24, 31.96], [-11.1, 7.24, 31.3], [-8.51, 7.3, 31.3], [-9.85, 1.27, 30.38], [-9.84, 7.27, 28.92], [-12.47, 6.55, 29.12], [-7.13, 1.25, 41.19], [-5.9, 7.24, 40.19], [-3.03, 7.24, 40.19], [-4.46, 1.25, 39.75], [-4.47, 7.24, 38.1], [-1.8, 7.24, 38.0], [-4.46, 1.25, 36.58], [-3.13, 7.24, 35.78], [-5.79, 7.24, 35.79], [-1.8, 1.25, 35.03], [-1.83, 7.24, 33.49], [-4.47, 7.22, 33.5], [-7.09, 1.25, 32.0], [-5.75, 7.25, 31.2], [-3.21, 7.25, 31.21], [-4.46, 1.35, 30.28], [-4.49, 7.36, 28.86], [-7.21, 7.49, 29.03]], "relaxed_positions_A": [[-7.99, 7.99, 6.81], [-7.99, 5.71, 6.86], [-7.99, 2.28, 6.86], [-9.99, 5.99, 8.35], [-9.99, 1.99, 8.35], [-5.99, 3.99, 9.79], [-10.0, 3.99, 9.79], [-7.99, 0.0, 11.2], [-7.99, 4.0, 11.2], [-7.99, 5.99, 12.62], [-7.99, 2.0, 12.62], [-9.99, 5.99, 14.04], [-9.99, 2.0, 14.04], [-5.99, 4.0, 15.45], [-9.99, 4.0, 15.45], [-7.99, 0.0, 16.88], [-7.99, 4.0, 16.88], [-7.99, 5.99, 18.3], [-7.99, 2.0, 18.3], [-9.99, 5.99, 19.71], [-9.99, 2.0, 19.71], [-5.99, 4.0, 21.13], [-9.99, 4.0, 21.13], [-7.98, 7.94, 22.56], [-7.98, 3.97, 22.55], [-7.97, 5.94, 24.02], [-7.97, 1.96, 23.97], [-10.02, 6.05, 25.4], [-9.95, 2.03, 25.4], [-5.72, 3.85, 26.91], [-10.2, 4.03, 26.8], [-8.1, 4.82, 27.71], [-11.99, 4.0, 6.81], [-11.99, 1.71, 6.86], [-11.99, 6.28, 6.86], [-13.99, 2.0, 8.35], [-13.99, 5.99, 8.35], [-9.98, 7.99, 9.79], [-13.99, 7.99, 9.79], [-11.99, 4.0, 11.2], [-11.99, 0.0, 11.2], [-11.99, 2.0, 12.62], [-11.99, 5.99, 12.62], [-13.99, 2.0, 14.04], [-13.99, 5.99, 14.04], [-9.99, 0.0, 15.45], [-13.99, 0.0, 15.45], [-11.99, 4.0, 16.88], [-11.99, 0.0, 16.88], [-11.99, 2.0, 18.3], [-11.99, 5.99, 18.3], [-13.99, 2.0, 19.71], [-13.99, 5.99, 19.71], [-9.99, 0.0, 21.13], [-13.99, 0.0, 21.13], [-12.0, 3.94, 22.57], [-12.0, 7.98, 22.56], [-12.02, 1.94, 24.04], [-12.01, 5.96, 23.97], [-14.1, 1.89, 25.45], [-13.95, 5.93, 25.47], [-9.59, 8.02, 26.79], [-14.13, 7.86, 26.96], [-11.76, 0.73, 27.6], [-0.0, 7.99, 6.81], [-15.98, 5.71, 6.86], [-0.0, 2.28, 6.86], [-2.0, 5.99, 8.35], [-2.0, 1.99, 8.35], [-13.98, 3.99, 9.79], [-2.0, 3.99, 9.79], [0.0, 0.0, 11.2], [0.0, 4.0, 11.2], [0.0, 5.99, 12.62], [0.0, 2.0, 12.62], [-2.0, 5.99, 14.04], [-2.0, 2.0, 14.04], [-13.99, 4.0, 15.45], [-2.0, 4.0, 15.45], [0.0, 0.0, 16.88], [0.0, 4.0, 16.88], [0.0, 5.99, 18.3], [0.0, 2.0, 18.3], [-2.0, 5.99, 19.71], [-2.0, 2.0, 19.71], [-13.99, 4.0, 21.13], [-2.0, 4.0, 21.13], [-0.0, 0.01, 22.56], [-15.97, 4.08, 22.52], [-0.0, 6.02, 24.03], [-15.97, 2.08, 23.89], [-2.09, 6.3, 25.35], [-1.97, 2.35, 25.26], [-13.99, 3.86, 26.89], [-2.35, 4.3, 26.78], [-0.08, 5.03, 27.76], [-4.0, 4.0, 6.81], [-4.0, 1.71, 6.86], [-4.0, 6.28, 6.86], [-6.0, 2.0, 8.35], [-5.99, 5.99, 8.35], [-1.99, 7.99, 9.79], [-6.0, 7.99, 9.79], [-4.0, 4.0, 11.2], [-4.0, 0.0, 11.2], [-4.0, 2.0, 12.62], [-4.0, 5.99, 12.62], [-5.99, 2.0, 14.04], [-5.99, 5.99, 14.04], [-2.0, 0.0, 15.45], [-5.99, 0.0, 15.45], [-4.0, 4.0, 16.88], [-4.0, 0.0, 16.88], [-4.0, 2.0, 18.3], [-4.0, 5.99, 18.3], [-5.99, 2.0, 19.71], [-5.99, 5.99, 19.71], [-2.0, 0.0, 21.13], [-5.99, 0.0, 21.13], [-4.0, 4.03, 22.53], [-4.0, 0.08, 22.51], [-4.03, 2.05, 23.96], [-4.03, 6.07, 23.9], [-6.0, 1.91, 25.45], [-5.91, 5.87, 25.43], [-1.64, 0.37, 26.62], [-5.81, 7.82, 26.93], [-3.73, 1.15, 27.64], [-1.8, 5.17, 41.27], [-0.58, 3.17, 40.27], [-13.69, 3.17, 40.27], [-15.12, 5.16, 39.83], [-15.12, 3.17, 38.18], [-12.46, 3.16, 38.08], [-15.12, 5.17, 36.66], [-13.79, 3.17, 35.86], [-0.47, 3.17, 35.86], [-12.46, 5.17, 35.11], [-12.43, 3.15, 33.6], [-15.1, 3.14, 33.63], [-1.85, 5.18, 32.02], [-0.39, 3.14, 31.44], [-13.8, 3.13, 31.38], [-15.12, 5.17, 30.65], [-15.01, 3.3, 29.06], [-1.55, 2.98, 29.2], [-12.46, 5.17, 41.27], [-11.23, 3.17, 40.27], [-8.36, 3.17, 40.27], [-9.79, 5.16, 39.83], [-9.8, 3.17, 38.18], [-7.13, 3.16, 38.08], [-9.79, 5.17, 36.66], [-8.46, 3.17, 35.86], [-11.13, 3.17, 35.86], [-7.13, 5.17, 35.11], [-7.09, 3.17, 33.58], [-9.79, 3.16, 33.63], [-12.46, 5.15, 32.11], [-11.09, 3.18, 31.37], [-8.52, 3.18, 31.42], [-9.8, 5.2, 30.52], [-9.78, 3.3, 29.0], [-12.4, 2.98, 29.11], [-7.13, 5.17, 41.27], [-5.91, 3.17, 40.27], [-3.03, 3.17, 40.27], [-4.47, 5.16, 39.83], [-4.47, 3.17, 38.18], [-1.8, 3.16, 38.08], [-4.46, 5.17, 36.66], [-3.13, 3.17, 35.86], [-5.8, 3.17, 35.86], [-1.8, 5.17, 35.11], [-1.83, 3.17, 33.57], [-4.46, 3.19, 33.57], [-7.09, 5.17, 32.01], [-5.76, 3.17, 31.28], [-3.14, 3.2, 31.27], [-4.48, 5.13, 30.23], [-3.93, 3.41, 28.43], [-7.21, 2.77, 29.23], [-1.8, 1.17, 41.27], [-0.58, 7.16, 40.27], [-13.69, 7.16, 40.27], [-15.12, 1.17, 39.83], [-15.12, 7.16, 38.18], [-12.46, 7.16, 38.08], [-15.12, 1.17, 36.66], [-13.79, 7.16, 35.86], [-0.47, 7.16, 35.86], [-12.46, 1.17, 35.11], [-12.47, 7.16, 33.61], [-15.16, 7.19, 33.62], [-1.84, 1.17, 32.04], [-0.47, 7.21, 31.35], [-13.85, 7.18, 31.43], [-15.08, 1.13, 30.3], [-15.16, 6.98, 28.96], [-1.81, 7.13, 29.12], [-12.46, 1.17, 41.27], [-11.23, 7.16, 40.27], [-8.36, 7.16, 40.27], [-9.79, 1.17, 39.83], [-9.8, 7.16, 38.18], [-7.13, 7.16, 38.08], [-9.79, 1.17, 36.66], [-8.46, 7.16, 35.86], [-11.13, 7.16, 35.86], [-7.13, 1.17, 35.11], [-7.1, 7.15, 33.57], [-9.79, 7.16, 33.62], [-12.46, 1.16, 32.06], [-11.1, 7.16, 31.41], [-8.51, 7.19, 31.37], [-9.81, 1.19, 30.51], [-9.98, 7.28, 28.99], [-12.55, 6.79, 29.3], [-7.13, 1.17, 41.27], [-5.91, 7.16, 40.27], [-3.03, 7.16, 40.27], [-4.47, 1.17, 39.83], [-4.47, 7.16, 38.18], [-1.8, 7.16, 38.08], [-4.46, 1.17, 36.66], [-3.13, 7.16, 35.86], [-5.8, 7.16, 35.86], [-1.8, 1.17, 35.11], [-1.85, 7.16, 33.58], [-4.48, 7.16, 33.57], [-7.1, 1.16, 32.07], [-5.77, 7.16, 31.26], [-3.22, 7.18, 31.3], [-4.47, 1.25, 30.36], [-4.45, 7.24, 28.93], [-7.26, 7.06, 29.1]], "largest_force_eV_per_A": 0.021}, "notes_on_the_results": {"known_limit": "Against measurements of liquid metals on crystals with a gap, this method's works of separation did worse than predicting no change. They are those of ideal, clean faces, and can be many times the measured ones, above all on diamond, SiC and nitrides. ", "warnings": ["AlGaAs₂'s bare levels, and so the dipole, are those of its partly filled plane, and may be far from a real surface's. So may the line-up, where the crystals hardly bond.", "The joined cell has rearranged, moving an atom of Ga in AlGaAs₂ by 1.3 Å, and another search could end elsewhere.", "Alone, the slab of AlGaAs₂ has rearranged, moving an atom of Ga by 1.2 Å. Its bare levels are that slab's, and the work is measured against it."]}, "run_times": ["structure search with the learned potential PET-MAD and D3 (236 atoms): 434 s on 16 vCPUs (AMD EPYC).", "r²SCAN+rVV10 potentials and edges of a bulk crystal in our DFT code (4 atoms): 7 s on 16 vCPUs (Intel Xeon).", "HSE06 band edges of a bulk crystal in our DFT code (4 atoms): 9 s on 16 vCPUs (AMD EPYC).", "r²SCAN+rVV10 relaxation of a slab in our DFT code, 5 runs (108 to 236 atoms): 122 to 3,459 s each on 16 vCPUs (Intel Xeon).", "r²SCAN+rVV10 single point of a slab in our DFT code, 2 runs (236 atoms): 389 to 593 s each on 60 vCPUs (AMD EPYC, Intel Xeon).", "r²SCAN+rVV10 single point of a slab in our DFT code, 3 runs (108 to 128 atoms): 131 to 317 s each on 16 vCPUs (Intel Xeon)."]}